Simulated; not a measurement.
{"formula": "MgHgPtO4", "space_group": "Imma", "property": "effective masses", "method": {"name": "r²SCAN without spin–orbit coupling or phonons, as the bare bands' conductivity masses, averaged over each edge's carriers at 300 K", "program": "The DFT code and BoltzTraP2 26.3.1"}, "notes": ["A carrier's mass is the harmonic mean over directions.", "The distance to the next band is the least at one k-point, among the states within 0.1 eV of the edge.", "Spin–orbit coupling on its heavy atoms can change the masses markedly.", "Coordinates of k are in the reciprocal axes of the conventional cell.", "The remaining notes are on the crystal's structure and ground state.", "In our tests on compounds of Rh, Ir, Pd, Pt or Au with oxygen or a halogen, the gap in r²SCAN was typically 30 to 50% narrower than HSE06's, which may itself be too wide."], "caution": "Some of these results are doubtful; see the notes after them.", "values": {"electron_mass_mₑ": 0.5, "electron_masses_by_direction_mₑ": {"along a": 0.42, "along c": 0.48, "along b": 0.63}, "electron_density_of_states_mass_mₑ": 0.5, "effective_density_of_conduction_states_at_300_K_per_cm3": 8.9e+18, "conduction_bottom_at": "zone-boundary point k = (0, 0, 1)", "distance_to_the_next_conduction_band_eV": 0.92, "hole_mass_mₑ": 2.3, "hole_masses_by_direction_mₑ": {"along c": 1.9, "along a": 2.6, "along b": 2.8}, "hole_density_of_states_mass_mₑ": 2.3, "effective_density_of_valence_states_at_300_K_per_cm3": 8.9e+19, "valence_top_at": "zone-boundary point k = (0, 0, 1)", "distance_to_the_next_valence_band_eV": 0.0}, "structure": {"cell": {"a": 6.183, "b": 6.396, "c": 8.844}, "sites": [["Mg", "4c", 0.25, 0.25, 0.25], ["Hg", "4e", 0, 0.25, 0.6557], ["Pt", "4a", 0, 0, 0], ["O", "8h", 0, 0.0424, 0.2275], ["O", "8i", 0.2061, 0.25, 0.01]], "relaxed_in": "r²SCAN", "starting_structure": "a guess, made by putting other elements into another crystal's structure, and relaxing or resizing it with learned potentials"}, "ground_state": {"method": "r²SCAN", "program": "dft", "energy_above_hull_meV_per_atom": 0, "magnetic_order": "none"}, "notes_on_the_results": {"notes": ["The gap of these bands, 1.19 eV, is well under HSE06's with spin–orbit coupling, 2.45, so their edges may be other states than the real ones, or have other shapes."], "on_the_method": {"known_error": "These bands' gap is far from HSE06's, which our tests don't cover, and a light band's mass can then be off by a factor of two or more."}}, "run_times": {"this_property": ["r²SCAN single point with band energies, 2 runs (14 atoms, 4×4×4 k-mesh): 10 s (bands at 33 k-points) and 14 s (bands at 58 k-points) on 4 vCPUs (AMD EPYC).", "r²SCAN single point with band energies, 4 runs (14 atoms, 4×4×4 k-mesh): from 12 s (bands at 211 k-points) to 12 s (bands at 320 k-points) on 16 vCPUs (AMD EPYC), summing to 48 s.", "BoltzTraP2, band interpolation and Boltzmann transport (14 atoms, 4 bands, 526 irreducible k-points): 25 s on 4 vCPUs (AMD EPYC).", "Together these used 16 vCPU-minutes."]}}